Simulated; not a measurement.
{"reaction": "Ru(CH2CHCHCH2)(CO)2 + CH3CH2I → Ru(CH2CHCHCH2)(C2H5)I(CO)2", "what": "Oxidative addition in the gas: the metal inserts into the C–I bond of CH3CH2I.", "abbreviations": {"CH2CHCHCH2": "butadiene"}, "about": "One reaction of two uncharged molecules in the gas. The first is a precursor for atomic layer or chemical vapour deposition, a fragment of one or the product of its earlier exchanges, and the other a co-reactant, etchant, by-product or radical that it may meet. Such reactions run where doses overlap, and are only analogues of those on a surface. The reaction was listed by rule, so the same pair may react faster in another way, and its molecules may never have been made. Each is taken as a monomer, though some, such as BH3 and many of Al's, dimerise. Formulas show which atoms are joined, and no multiple bonds.", "method": {"program": "PySCF 2.15.1, in Gaussian basis sets with density fitting. Elements beyond Kr have scalar-relativistic core potentials, and lighter ones no relativity.", "search": "The learned potential OrbMol-v2 searched each molecule's shapes, conformers and spins. It sought the path from random guesses with the bonds half made, and by drawing the free molecules together, and followed each saddle down on both sides. Isomers of one complex are taken to interconvert freely.", "structures": "The lowest few forms of each molecule and the lowest path's saddles were relaxed in ωB97X-D3(BJ), in def2-TZVP with def2-SVP on C and H. So were that path's intermediates, and the reactants' complex and the deepest one where the potential binds them by over 34 kJ/mol, in one whole spin. That functional also gave the harmonic vibrations (by finite differences), the dipoles, the Mayer bond orders and the Hirshfeld charges, whose free atoms are spherical, spin-restricted Hartree–Fock ones.", "energies": "Single points on those structures in def2-TZVPD, with no counterpoise correction. ωB97M-V is the main method, and each molecule has the spin that is lowest in it. Open shells are unrestricted, and so is a singlet saddle, pair's complex or molecule with a partly filled d shell, where ωB97X-D3(BJ) finds that lower. Those states were tested for stability only in that functional, from which the others start. The d⁰ molecules of Cr, Ru and Os were tested too, unless a doubt says otherwise, but are taken as open shells only where all four functionals prefer that by 8 kJ/mol or more, since exact exchange favours it. Other singlet molecules are restricted and untested. r²SCAN has no exact exchange, and usually puts barriers too low. Spin–orbit coupling is left out, but for the levels of free O, OH and halogen atoms, which are from separate first-order PBE0 runs in our DFT code.", "thermal_terms": "Ideal gases at 1 bar, of rigid rotors with unscaled harmonic vibrations, each in one conformer. The entropy of modes under about 100 cm⁻¹ is damped by Grimme's formula. All the methods share these terms.", "rates": "Transition-state theory from the free reactants over each saddle, with Eckart's tunnelling. That is in series with their meeting, as hard spheres 5 Å across, and with the products' parting, by detailed balance with such a meeting (or for a single product, with its falling apart at kT/h). They're forward rates, in the limit of high pressure, with any complex in a steady state. An error of 10 kJ/mol changes one eightfold at 300 °C. The shared entropies' error can be tenfold too, and isn't in the spread."}, "known_errors": ["Against measurements on small molecules, ωB97M-V missed three of our five marks. Its reaction enthalpies are off by 7 kJ/mol on average (8%) in 27 cases with no transition metal, which passed, and by 20 (24%) in 14 with one, which missed. Its 16 rates of abstraction are off threefold on average, which passed. Its 12 other rates are off twentyfold, and their changes between like cases by 106%, which missed. The worst are its only two of transition metals: Ti(NMe2)4 with NH3 is ten million times too slow, for no known reason, and Fe(CO)4 with H2, which changes spin, 20,000 times too fast. Its 20 activation energies are off by 7 kJ/mol (42%), which missed. In that order CCSD(T), which lacks that Ti case, is off by 6%, 16%, elevenfold, eightfold and 21%. Four more cases have no calculated rate. Nearly all the rates are of silanes and germanes, and none is of Mo, W, Ru, Rh or Ir, nor of an exchange between centres, a silylation, an addition to an oxo or a transfer of O.", "In 47 random cases with a rate, most of them small, a separate search from other random starts gave one over ten times higher in 1 (2%), by 300,000 times, and over ten times lower in 2.", "DFT refines only the potential's lowest saddle for a stage, unless that fails. "], "molecules": {"Ru(CH2CHCHCH2)(CO)2": {"spin": "singlet", "charges_e": ["Ru +0.31"], "dipole_D": 2.43, "symmetry_number": 1}, "CH3CH2I": {"spin": "singlet", "reacting_bonds": ["C–I 2.13 Å, order 1.03"], "charges_e": ["C -0.08"], "dipole_D": 1.91, "symmetry_number": 1}, "Ru(CH2CHCHCH2)(C2H5)I(CO)2": {"spin": "singlet", "reacting_bonds": ["Ru–C 2.14 Å, order 0.89", "Ru–I 2.75 Å, order 0.81"], "charges_e": ["Ru +0.31"], "dipole_D": 5.78, "symmetry_number": 1}}, "the_parted_bond_in_the_product": "C–I 4.89 Å, order 0.06", "reaction_enthalpy_at_298_K_kJ_mol": {"ωB97M-V": -97.6, "PW6B95-D3(BJ)": -86.1, "PBE0-D3(BJ)": -84.6, "r²SCAN-D4": -84.2, "range": "13.4 kJ/mol, 15% of their mean size", "signs": "agree"}, "of_which_zero_point_kJ_mol": 5.8, "reaction_entropy_at_298_K_J_mol_K": -183.5, "ωB97M-V_reaction_free_energy_at_1_bar_kJ_mol": {"100 °C": -28.7, "200 °C": -9.9, "300 °C": 8.8, "400 °C": 27.3}, "paths": [{"whole_spin": "singlet", "tries": 176, "path": "The lowest found. A lower one may exist.", "stages": [{"saddle_between": "the reactants' complex and the product, by descents on the potential, whose saddle is like this one", "imaginary_mode_cm-1": "451i", "enthalpy_over_the_free_reactants_at_298_K_kJ_mol": {"ωB97M-V": 59.6, "PW6B95-D3(BJ)": 50.5, "PBE0-D3(BJ)": 50.8, "r²SCAN-D4": 44.3, "range": "15.3 kJ/mol, 30% of their mean size", "signs": "agree"}, "of_which_zero_point_kJ_mol": 1.1, "entropy_at_298_K_J_mol_K": -191.4, "parting": ["C–I 2.53 Å, order 0.59"], "forming": ["Ru–C 2.69 Å, order 0.30", "Ru–I 2.76 Å, order 0.59"], "charge_on_the_first_reactants_atoms_e": -0.01, "structure_Å": "Ru 0.00 0.00 0.00; C 0.62 -1.78 -0.99; H -0.23 -2.28 -1.46; H 1.51 -1.75 -1.63; C 0.84 -1.95 0.43; H 1.83 -2.08 0.86; C -0.30 -1.77 1.26; H -0.16 -1.72 2.35; C -1.54 -1.43 0.66; H -2.35 -1.10 1.32; H -1.88 -1.98 -0.22; C -1.12 0.61 -1.42; O -1.80 0.88 -2.30; C 1.52 0.98 -0.57; O 2.44 1.56 -0.93; C 0.62 0.68 3.74; H -0.12 -0.13 3.84; H 0.18 1.58 4.18; H 1.51 0.38 4.32; C 1.05 0.89 2.31; H 1.63 0.05 1.94; H 1.58 1.82 2.13; I -1.08 2.01 1.54"}], "lowest_complexes_found": [{"what": "the reactants' complex", "enthalpy_over_the_free_reactants_at_298_K_kJ_mol": {"ωB97M-V": -86.5, "PW6B95-D3(BJ)": -82.6, "PBE0-D3(BJ)": -89.2, "r²SCAN-D4": -83.9, "range": "6.6 kJ/mol, 8% of their mean size", "signs": "agree"}, "entropy_at_298_K_J_mol_K": -179.8, "parting": ["C–I 2.13 Å, order 1.00"], "forming": ["Ru–C 3.79 Å, order 0.00", "Ru–I 2.68 Å, order 0.57"], "charge_on_the_first_reactants_atoms_e": -0.2}]}], "rates": {"°C": [100, 200, 300, 400], "log10_rate_constant_cm3_per_molecule_and_s": {"ωB97M-V": [-24.8, -22.9, -21.6, -20.7], "PW6B95-D3(BJ)": [-23.5, -21.9, -20.8, -20.0], "PBE0-D3(BJ)": [-23.5, -21.9, -20.8, -20.1], "r²SCAN-D4": [-22.6, -21.2, -20.2, -19.5], "range": [2.2, 1.7, 1.4, 1.2]}, "ωB97M-V_log10_chance_per_collision": [-15.1, -13.3, -12.1, -11.2], "ωB97M-V_limited_at_300_°C_by": "a saddle", "ωB97M-V_tunnelling_factor_at_the_highest_saddle": [1.1, 1.1, 1.1, 1.0]}, "doubts": ["A single product has to lose its energy in collisions, so at a reactor's low pressure the rate can be far lower, or the product may fall apart in another way.", "Only side-on paths were sought, and none by attack on the carbon's back or by radicals.", "Some of these results are doubtful; see the notes after them."], "notes_on_the_results": {"doubts": ["The product's values are for its lowest isomer, whose new ligands are 174° apart. The path may end in a higher isomer that has them side by side, and no way between the two was sought."]}, "run_times": ["search over shapes, conformers and spins, with the learned potential OrbMol-v2, 3 runs (8 to 23 atoms): 19 to 334 s each on 4 vCPUs (AMD EPYC).", "ωB97X-D3(BJ) relaxations and vibrations, and single points in four functionals, in PySCF (15 atoms): 1,144 s on 8 vCPUs (AMD EPYC).", "ωB97X-D3(BJ) relaxations and vibrations, and single points in four functionals, in PySCF (8 atoms): 100 s on 4 vCPUs (AMD EPYC).", "ωB97X-D3(BJ) relaxations and vibrations, and single points in four functionals, in PySCF (23 atoms): 7,383 s on 16 vCPUs (Intel Xeon).", "search for a reaction's path, with the learned potential OrbMol-v2, 2 runs (23 atoms): 954 to 1,332 s each on 16 vCPUs (AMD EPYC).", "ωB97X-D3(BJ) saddle search and vibrations, and single points in four functionals, in PySCF (23 atoms): 1,500 s on 16 vCPUs (AMD EPYC).", "ωB97X-D3(BJ) relaxation of a complex, its vibrations, and single points in four functionals, in PySCF (23 atoms): 4,056 s on 16 vCPUs (AMD EPYC)."]}